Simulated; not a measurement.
{"series": "Thermal ALD on NbSi₂(10-12) with SiH2Cl2", "what_changes": "the metal's precursor", "about": "These values are gathered from the members' own records, and the series may have further members that aren't given here. A pair of members is compared in the methods that have both. The methods disagree on it if two put it in opposite orders, each by more than any stated margin, and it's otherwise too close to tell if one is within that margin. Signs are counted likewise. A percentage is null where the mean size is within the margin. Agreement between methods doesn't show that they're right.", "quantities": [{"quantity": "the lowest temperature at which the film grows, limited or not, in K", "methods_and_checks": ["Our own mean-field simulations of thermal ALD on one face of the film, every 25 °C from 50 to 650 °C, with rate constants from plane-wave DFT: rev-vdW-DF2's structures and vibrations, and each functional's single points. Doses are 10 Pa of the precursor for 2 s and 100 Pa of each co-reactant for 10 s. optB88-vdW is close kin to rev-vdW-DF2, and RPBE has no dispersion, which can give a molecule a false barrier to landing. The model has only the film's own surface and buries free carbon only where a quantity says so, so it can miss the decomposition that ends a real window. It assumes that by-products never return, so that an uphill cycle can run, that a dose of Si or B limits itself, and that just one layer of a compound film can react in a cycle, and mixes freely. It also assumes that H and a co-reactant's own species don't crowd the precursor's, though in DFT's layers they do. Many windows rest on that, so a note gives rev-vdW-DF2's value with shared crowding where it differs. Each cycle has its own list of steps, whose choice can change a carbon-bearing precursor's growth hundreds of times, and decide whether there is any. A full layer can jam, since a step's products need their whole size in it, which can give a false lack of growth. Growth can be very sensitive to those sizes: making one residue 7% smaller cut one cycle's a hundredfold, and giving fragments that differ only in H their own sizes, in place of one, moved some onsets by over 200 K, in several functionals alike. Growth counts as the film's where it's near its composition, the precursor doesn't go on depositing with its residues, and no one foreign solid stays favoured, with over one atom a nm² of its foreign elements on the face, through all the doses (in unlimited growth, the precursor's) of the last cycle, or of most of the last ones where they swing. One usually is after some dose, so a real film may be impure. Growth doesn't count as self-limited where a longer dose of the precursor, or of a co-reactant with Al or Zn, was found to raise the deposit steeply, to several layers. All four functionals put every checked deposition from a halide, a carbonyl or RuO4 too far uphill, by about half of its enthalpy's mean size, so a lack of growth, or etching, may be false even where they agree. This model missed our pass mark against published processes (70% of each outcome right, and temperatures within 50 K, better than guessing their median and 75% in order). So did an earlier version, whose cases guided its changes. It ran at its own doses, on flat faces, and is fitted to no case, but wasn't built blind to any. Growth counted, self-limited or not, at any temperature that the paper tried, unless one foreign solid stayed favoured. The figures are rev-vdW-DF2's. Its new cases are too few for a pass. Of 6 processes that grew the metal, it grew it in 3, but all of those are just old cases with one more dose. In 6 that grew an oxide or a nitride, it grew no metal, but nothing else either. For 7 precursors, its temperatures of decomposition were a mean 219 K from the published ones (42% of the absolute temperature; +162 K with its sign), or 120 K (23%; +40 K) if their carbon can become graphite, against 85 K for guessing their median. Many of the published ones are only upper bounds, and one is disputed. On the old cases, which are no test of the changes, it grew the metal in 19 of the 24 that did (RPBE in 4, and rev-vdW-DF2 in 2 if every adsorbate crowds every other), and wrongly in 3 of the 11 that didn't. It was off by 78 K (16%; +58 K) in 18 lowest reported temperatures of growth, against 47 K for guessing, and by 267 K (50%; +255 K) in 8 of decomposition, or 126 K (24%; +37 K) with graphite, against 86 K. Temperatures outside 50 to 650 °C count as those ends, and without graphite 9 of the 15 precursors didn't decompose below 650 °C. Most of the processes that grew the metal burn the ligands of Ru, Rh or Ir, and none confirms the model's growth from a chloride, or of a silicide or an aluminide. The model also missed our pass mark on published processes for Co, Cu, Ni, Pt, W and four nitrides, with no silicide or aluminide among them. They were listed beforehand, but the model was then changed after runs on closely related cycles, and a few weren't calculated. In rev-vdW-DF2 it grew the metal in 13 of 15 that did (7 if every adsorbate crowds every other, and 4 in RPBE), though two of those were only a Cu precursor's own decomposition. The count stayed at 13 until more of nitrogen's steps were added, which made it 14, but that came after these results had been seen, so the gain is no test. It grew the metal in just 2 of 12 more that had been set aside as poorer tests. It grew a conducting nitride in 2 of 10 that did, and only from 450 °C. Of 28 that gave an oxide, another nitride or nothing, it wrongly grew the conductor in 11 (4 with that crowding), and nothing in 14. With O₂ or O₃ as the only co-reactant, all 12 processes of Co, Cu, Ni and W really gave oxides, but it gave the metal in 7. It was off by a mean 122 K (23% of the absolute temperature; +89 K with its sign) in 11 lowest reported temperatures of growth, most of all on the nitrides, against 79 K for guessing their median. In 11 temperatures of decomposition, many only bounds and none on Cu or Ni, it was off by 264 K (51%; +264 K), or 135 K (26%; +84 K) with graphite, against 66 K. Those figures count as 650 °C the 2 that didn't grow below that, and the 7 that didn't decompose (1 with graphite)."], "members": [{"member": "Nb(CH3)3Cl2", "note": "None up to 923 K in rev-vdW-DF2 and RPBE. The cycles already deposit from 623 K in r²SCAN+rVV10 (solid SiC), and only the favouring of that solid keeps this from counting. How much of it would form wasn't calculated. Any metal from the precursor by itself grows at this compound face's rates, though it would soon cover the face, so such growth may be false. The precursor's carbon has no sink in the model's main runs, so any that stays shuts the face, and limits the growth by assumption. A lack of deposition by the precursor alone, or a window's upper end, is therefore no sign that it's stable. In the other limit, if its carbon can also become graphite with no barrier, which may be too easy, the precursor alone first goes on depositing at 300 °C in rev-vdW-DF2. Only bare C atoms and chains become graphite, so any other fragments can jam the face, and delay that by over 100 K. Up to 400 °C the film is etched as NbCl5 in only some functionals (375 °C in optB88-vdW), so that may be their error. Up to 400 °C the film is etched as NbCl4 in only some functionals (400 °C in optB88-vdW), so that may be their error. Near or below the simulated amounts of Cl*, DFT's layers rebuild the face or react, so their saturation is unsure, and a real face may go on reacting.", "r²SCAN+rVV10": 648.0, "optB88-vdW": 573.0}, {"member": "Nb(CH3O)5", "note": "None up to 923 K in rev-vdW-DF2, r²SCAN+rVV10, optB88-vdW and RPBE. The precursor's carbon has no sink in the model's main runs, so any that stays shuts the face, and limits the growth by assumption. A lack of deposition by the precursor alone, or a window's upper end, is therefore no sign that it's stable. In the other limit, if its carbon can also become graphite with no barrier, which may be too easy, the precursor alone still stops up to 650 °C in rev-vdW-DF2. Other residues, or fragments that don't reach bare C, can still shut the face, so that is no sign of stability either. Near or below the simulated amounts of Cl* and O*, DFT's layers rebuild the face or react, so their saturation is unsure, and a real face may go on reacting."}, {"member": "Nb(N(CH3)2)5", "note": "None up to 923 K in r²SCAN+rVV10, optB88-vdW and RPBE. With shared crowding, none. The cycles already deposit from 673 K in rev-vdW-DF2 (solid Si3N4) and 648 K in r²SCAN+rVV10 (solid Si3N4), and only the favouring of that solid keeps this from counting. How much of it would form wasn't calculated. Any metal from the precursor by itself grows at this compound face's rates, though it would soon cover the face, so such growth may be false. The precursor's carbon has no sink in the model's main runs, so any that stays shuts the face, and limits the growth by assumption. A lack of deposition by the precursor alone, or a window's upper end, is therefore no sign that it's stable. In the other limit, if its carbon can also become graphite with no barrier, which may be too easy, the precursor alone first goes on depositing at 475 °C in rev-vdW-DF2. Only bare C atoms and chains become graphite, so any other fragments can jam the face, and delay that by over 100 K. Near or below the simulated amounts of Cl*, NH*, N* and Si*, DFT's layers rebuild the face or react, so their saturation is unsure, and a real face may go on reacting.", "rev-vdW-DF2": 723.0}, {"member": "NbBr5", "note": "None up to 923 K in rev-vdW-DF2, r²SCAN+rVV10, optB88-vdW and RPBE. NbBr4 leaves as fast as its vapour pressure in the model allows at 50 °C in rev-vdW-DF2; 50 °C in r²SCAN+rVV10; 100 °C in optB88-vdW. That rate is an upper bound, and the pressure can be several powers of ten off, so any etching, onset or end of growth there is unsure. Near or below the simulated amounts of Br* and Cl*, DFT's layers rebuild the face or react, so their saturation is unsure, and a real face may go on reacting."}, {"member": "NbCl5", "note": "None up to 923 K in rev-vdW-DF2, r²SCAN+rVV10 and optB88-vdW. NbCl4 leaves as fast as its vapour pressure in the model allows at 75 °C in rev-vdW-DF2; 50 °C in r²SCAN+rVV10; 100 to 150 °C in optB88-vdW. That rate is an upper bound, and the pressure can be several powers of ten off, so any etching, onset or end of growth there is unsure. In rev-vdW-DF2 at 200 to 400 °C a dose converts or removes nearly all of the main solid in the one layer within reach, so with a deeper reach it might go on. Near or below the simulated amounts of Cl* and SiCl*, DFT's layers rebuild the face or react, so their saturation is unsure, and a real face may go on reacting.", "RPBE": 648.0}, {"member": "NbCp(CO)4", "note": "None up to 923 K in rev-vdW-DF2, r²SCAN+rVV10, optB88-vdW and RPBE. The precursor's carbon has no sink in the model's main runs, so any that stays shuts the face, and limits the growth by assumption. A lack of deposition by the precursor alone, or a window's upper end, is therefore no sign that it's stable. In the other limit, if its carbon can also become graphite with no barrier, which may be too easy, the precursor alone first goes on depositing at 650 °C in rev-vdW-DF2. Only bare C atoms and chains become graphite, so any other fragments can jam the face, and delay that by over 100 K. Near or below the simulated amounts of Nb(Cp)*, Cl* and Si*, DFT's layers rebuild the face or react, so their saturation is unsure, and a real face may go on reacting."}, {"member": "NbF5", "note": "None up to 923 K in RPBE. With shared crowding, 923 K. At 150 and 200 to 225 °C in r²SCAN+rVV10; 150 to 200 °C in optB88-vdW the cycles don't settle, but swing, and their mean is given. Such swings need the model's uniform layer, and may not be real. In rev-vdW-DF2 at 225 to 400 °C a dose converts or removes nearly all of the main solid in the one layer within reach, so with a deeper reach it might go on. Near or below the simulated amounts of Cl* and F*, DFT's layers rebuild the face or react, so their saturation is unsure, and a real face may go on reacting.", "rev-vdW-DF2": 498.0, "r²SCAN+rVV10": 523.0, "optB88-vdW": 523.0}, {"member": "NbH3Cp2", "note": "None up to 923 K in rev-vdW-DF2, r²SCAN+rVV10, optB88-vdW and RPBE. The cycles already deposit from 898 K in rev-vdW-DF2 (solid SiC), and only the favouring of that solid keeps this from counting. How much of it would form wasn't calculated. The precursor's carbon has no sink in the model's main runs, so any that stays shuts the face, and limits the growth by assumption. A lack of deposition by the precursor alone, or a window's upper end, is therefore no sign that it's stable. In the other limit, if its carbon can also become graphite with no barrier, which may be too easy, the precursor alone first goes on depositing at 625 °C in rev-vdW-DF2. Only bare C atoms and chains become graphite, so any other fragments can jam the face, and delay that by over 100 K. Near or below the simulated amounts of Nb(Cp)*, Cl* and Si*, DFT's layers rebuild the face or react, so their saturation is unsure, and a real face may go on reacting."}, {"member": "NbI5", "note": "None up to 923 K in rev-vdW-DF2, r²SCAN+rVV10, optB88-vdW and RPBE. NbI4 leaves as fast as its vapour pressure in the model allows at 75 °C in rev-vdW-DF2; 75 °C in r²SCAN+rVV10; 125 to 200 °C in optB88-vdW. That rate is an upper bound, and the pressure can be several powers of ten off, so any etching, onset or end of growth there is unsure. In rev-vdW-DF2 NbI5's dose is over 10,000 times its vapour pressure at 50 to 75 °C, so it would probably just condense there. The model doesn't let it, so any growth there may be false. In rev-vdW-DF2 at 200 to 400 °C a dose converts or removes nearly all of the main solid in the one layer within reach, so with a deeper reach it might go on. Near or below the simulated amounts of Cl* and I*, DFT's layers rebuild the face or react, so their saturation is unsure, and a real face may go on reacting."}], "agreement": {"all methods but RPBE": {"on_each_member's_sign": {"agree": 2, "disagree": 0}, "on_each_pair's_order": {"agree": 1, "disagree": 0}}, "all methods": {"on_each_member's_sign": {"agree": 2, "disagree": 0}, "on_each_pair's_order": {"agree": 1, "disagree": 0}}, "optB88-vdW against r²SCAN+rVV10": {"on_each_member's_sign": {"agree": 2, "disagree": 0}, "on_each_pair's_order": {"agree": 1, "disagree": 0}, "mean_difference": -37.5, "mean_absolute_difference_as_percent_of_the_mean_size": 6.4, "mean_absolute_difference_in_changes_between_members_as_percent_of_their_mean_size": 60.0}}}, {"quantity": "the lowest temperature at which the precursor by itself goes on depositing its metal, or a carbide, nitride, oxide or phosphide of it, in K", "methods_and_checks": ["Our own mean-field simulations of thermal ALD on one face of the film, every 25 °C from 50 to 650 °C, with rate constants from plane-wave DFT: rev-vdW-DF2's structures and vibrations, and each functional's single points. Doses are 10 Pa of the precursor for 2 s and 100 Pa of each co-reactant for 10 s. optB88-vdW is close kin to rev-vdW-DF2, and RPBE has no dispersion, which can give a molecule a false barrier to landing. The model has only the film's own surface and buries free carbon only where a quantity says so, so it can miss the decomposition that ends a real window. It assumes that by-products never return, so that an uphill cycle can run, that a dose of Si or B limits itself, and that just one layer of a compound film can react in a cycle, and mixes freely. It also assumes that H and a co-reactant's own species don't crowd the precursor's, though in DFT's layers they do. Many windows rest on that, so a note gives rev-vdW-DF2's value with shared crowding where it differs. Each cycle has its own list of steps, whose choice can change a carbon-bearing precursor's growth hundreds of times, and decide whether there is any. A full layer can jam, since a step's products need their whole size in it, which can give a false lack of growth. Growth can be very sensitive to those sizes: making one residue 7% smaller cut one cycle's a hundredfold, and giving fragments that differ only in H their own sizes, in place of one, moved some onsets by over 200 K, in several functionals alike. Growth counts as the film's where it's near its composition, the precursor doesn't go on depositing with its residues, and no one foreign solid stays favoured, with over one atom a nm² of its foreign elements on the face, through all the doses (in unlimited growth, the precursor's) of the last cycle, or of most of the last ones where they swing. One usually is after some dose, so a real film may be impure. Growth doesn't count as self-limited where a longer dose of the precursor, or of a co-reactant with Al or Zn, was found to raise the deposit steeply, to several layers. All four functionals put every checked deposition from a halide, a carbonyl or RuO4 too far uphill, by about half of its enthalpy's mean size, so a lack of growth, or etching, may be false even where they agree. This model missed our pass mark against published processes (70% of each outcome right, and temperatures within 50 K, better than guessing their median and 75% in order). So did an earlier version, whose cases guided its changes. It ran at its own doses, on flat faces, and is fitted to no case, but wasn't built blind to any. Growth counted, self-limited or not, at any temperature that the paper tried, unless one foreign solid stayed favoured. The figures are rev-vdW-DF2's. Its new cases are too few for a pass. Of 6 processes that grew the metal, it grew it in 3, but all of those are just old cases with one more dose. In 6 that grew an oxide or a nitride, it grew no metal, but nothing else either. For 7 precursors, its temperatures of decomposition were a mean 219 K from the published ones (42% of the absolute temperature; +162 K with its sign), or 120 K (23%; +40 K) if their carbon can become graphite, against 85 K for guessing their median. Many of the published ones are only upper bounds, and one is disputed. On the old cases, which are no test of the changes, it grew the metal in 19 of the 24 that did (RPBE in 4, and rev-vdW-DF2 in 2 if every adsorbate crowds every other), and wrongly in 3 of the 11 that didn't. It was off by 78 K (16%; +58 K) in 18 lowest reported temperatures of growth, against 47 K for guessing, and by 267 K (50%; +255 K) in 8 of decomposition, or 126 K (24%; +37 K) with graphite, against 86 K. Temperatures outside 50 to 650 °C count as those ends, and without graphite 9 of the 15 precursors didn't decompose below 650 °C. Most of the processes that grew the metal burn the ligands of Ru, Rh or Ir, and none confirms the model's growth from a chloride, or of a silicide or an aluminide. The model also missed our pass mark on published processes for Co, Cu, Ni, Pt, W and four nitrides, with no silicide or aluminide among them. They were listed beforehand, but the model was then changed after runs on closely related cycles, and a few weren't calculated. In rev-vdW-DF2 it grew the metal in 13 of 15 that did (7 if every adsorbate crowds every other, and 4 in RPBE), though two of those were only a Cu precursor's own decomposition. The count stayed at 13 until more of nitrogen's steps were added, which made it 14, but that came after these results had been seen, so the gain is no test. It grew the metal in just 2 of 12 more that had been set aside as poorer tests. It grew a conducting nitride in 2 of 10 that did, and only from 450 °C. Of 28 that gave an oxide, another nitride or nothing, it wrongly grew the conductor in 11 (4 with that crowding), and nothing in 14. With O₂ or O₃ as the only co-reactant, all 12 processes of Co, Cu, Ni and W really gave oxides, but it gave the metal in 7. It was off by a mean 122 K (23% of the absolute temperature; +89 K with its sign) in 11 lowest reported temperatures of growth, most of all on the nitrides, against 79 K for guessing their median. In 11 temperatures of decomposition, many only bounds and none on Cu or Ni, it was off by 264 K (51%; +264 K), or 135 K (26%; +84 K) with graphite, against 66 K. Those figures count as 650 °C the 2 that didn't grow below that, and the 7 that didn't decompose (1 with graphite)."], "members": [{"member": "Nb(CH3)3Cl2", "note": "No temperature can be given in RPBE. With shared crowding, 573 K. Any metal from the precursor by itself grows at this compound face's rates, though it would soon cover the face, so such growth may be false. The precursor's carbon has no sink in the model's main runs, so any that stays shuts the face, and limits the growth by assumption. A lack of deposition by the precursor alone, or a window's upper end, is therefore no sign that it's stable. In the other limit, if its carbon can also become graphite with no barrier, which may be too easy, the precursor alone first goes on depositing at 300 °C in rev-vdW-DF2. Only bare C atoms and chains become graphite, so any other fragments can jam the face, and delay that by over 100 K. Near or below the simulated amounts of Cl*, DFT's layers rebuild the face or react, so their saturation is unsure, and a real face may go on reacting.", "rev-vdW-DF2": 598.0, "r²SCAN+rVV10": 673.0, "optB88-vdW": 623.0}, {"member": "Nb(CH3O)5", "note": "No temperature can be given in rev-vdW-DF2, r²SCAN+rVV10, optB88-vdW and RPBE. The precursor's carbon has no sink in the model's main runs, so any that stays shuts the face, and limits the growth by assumption. A lack of deposition by the precursor alone, or a window's upper end, is therefore no sign that it's stable. In the other limit, if its carbon can also become graphite with no barrier, which may be too easy, the precursor alone still stops up to 650 °C in rev-vdW-DF2. Other residues, or fragments that don't reach bare C, can still shut the face, so that is no sign of stability either. Near or below the simulated amounts of O*, DFT's layers rebuild the face or react, so their saturation is unsure, and a real face may go on reacting."}, {"member": "Nb(N(CH3)2)5", "note": "No temperature can be given in RPBE. With shared crowding, 723 K. Any metal from the precursor by itself grows at this compound face's rates, though it would soon cover the face, so such growth may be false. The precursor's carbon has no sink in the model's main runs, so any that stays shuts the face, and limits the growth by assumption. A lack of deposition by the precursor alone, or a window's upper end, is therefore no sign that it's stable. In the other limit, if its carbon can also become graphite with no barrier, which may be too easy, the precursor alone first goes on depositing at 475 °C in rev-vdW-DF2. Only bare C atoms and chains become graphite, so any other fragments can jam the face, and delay that by over 100 K. Near or below the simulated amounts of NH* and N*, DFT's layers rebuild the face or react, so their saturation is unsure, and a real face may go on reacting.", "rev-vdW-DF2": 748.0, "r²SCAN+rVV10": 698.0, "optB88-vdW": 673.0}, {"member": "NbBr5", "note": "None up to 923 K in rev-vdW-DF2, r²SCAN+rVV10, optB88-vdW and RPBE. NbBr4 leaves as fast as its vapour pressure in the model allows at 50 °C in rev-vdW-DF2; 50 °C in r²SCAN+rVV10; 100 °C in optB88-vdW. That rate is an upper bound, and the pressure can be several powers of ten off, so any etching, onset or end of growth there is unsure. Near or below the simulated amounts of Br*, DFT's layers rebuild the face or react, so their saturation is unsure, and a real face may go on reacting."}, {"member": "NbCl5", "note": "None up to 923 K in rev-vdW-DF2, r²SCAN+rVV10, optB88-vdW and RPBE. NbCl4 leaves as fast as its vapour pressure in the model allows at 50 °C in r²SCAN+rVV10; 100 °C in optB88-vdW. That rate is an upper bound, and the pressure can be several powers of ten off, so any etching, onset or end of growth there is unsure. Near or below the simulated amounts of Cl*, DFT's layers rebuild the face or react, so their saturation is unsure, and a real face may go on reacting."}, {"member": "NbCp(CO)4", "note": "No temperature can be given in rev-vdW-DF2, r²SCAN+rVV10, optB88-vdW and RPBE. The precursor's carbon has no sink in the model's main runs, so any that stays shuts the face, and limits the growth by assumption. A lack of deposition by the precursor alone, or a window's upper end, is therefore no sign that it's stable. In the other limit, if its carbon can also become graphite with no barrier, which may be too easy, the precursor alone first goes on depositing at 650 °C in rev-vdW-DF2. Only bare C atoms and chains become graphite, so any other fragments can jam the face, and delay that by over 100 K. Near or below the simulated amounts of Nb(Cp)*, DFT's layers rebuild the face or react, so their saturation is unsure, and a real face may go on reacting."}, {"member": "NbF5", "note": "None up to 923 K in rev-vdW-DF2, r²SCAN+rVV10, optB88-vdW and RPBE. Near or below the simulated amounts of F*, DFT's layers rebuild the face or react, so their saturation is unsure, and a real face may go on reacting."}, {"member": "NbH3Cp2", "note": "No temperature can be given in rev-vdW-DF2, r²SCAN+rVV10, optB88-vdW and RPBE. The precursor's carbon has no sink in the model's main runs, so any that stays shuts the face, and limits the growth by assumption. A lack of deposition by the precursor alone, or a window's upper end, is therefore no sign that it's stable. In the other limit, if its carbon can also become graphite with no barrier, which may be too easy, the precursor alone first goes on depositing at 625 °C in rev-vdW-DF2. Only bare C atoms and chains become graphite, so any other fragments can jam the face, and delay that by over 100 K. Near or below the simulated amounts of Nb(Cp)*, DFT's layers rebuild the face or react, so their saturation is unsure, and a real face may go on reacting."}, {"member": "NbI5", "note": "None up to 923 K in rev-vdW-DF2, r²SCAN+rVV10, optB88-vdW and RPBE. NbI4 leaves as fast as its vapour pressure in the model allows at 75 °C in rev-vdW-DF2; 75 °C in r²SCAN+rVV10; 125 °C in optB88-vdW. That rate is an upper bound, and the pressure can be several powers of ten off, so any etching, onset or end of growth there is unsure. In rev-vdW-DF2 NbI5's dose is over 10,000 times its vapour pressure at 50 to 75 °C, so it would probably just condense there. The model doesn't let it, so any growth there may be false. Near or below the simulated amounts of I*, DFT's layers rebuild the face or react, so their saturation is unsure, and a real face may go on reacting."}], "agreement": {"all methods": {"on_each_member's_sign": {"agree": 2, "disagree": 0}, "on_each_pair's_order": {"agree": 0, "disagree": 0, "too_close_to_tell": 1}}, "r²SCAN+rVV10 against rev-vdW-DF2": {"on_each_member's_sign": {"agree": 2, "disagree": 0}, "on_each_pair's_order": {"agree": 0, "disagree": 0, "too_close_to_tell": 1}, "mean_difference": 12.5, "mean_absolute_difference_as_percent_of_the_mean_size": 9.3, "mean_absolute_difference_in_changes_between_members_as_percent_of_their_mean_size": 83.3}, "optB88-vdW against rev-vdW-DF2": {"on_each_member's_sign": {"agree": 2, "disagree": 0}, "on_each_pair's_order": {"agree": 1, "disagree": 0}, "mean_absolute_difference_as_percent_of_the_mean_size": 7.4, "mean_absolute_difference_in_changes_between_members_as_percent_of_their_mean_size": 66.7}}}, {"quantity": "the lowest temperature at which one dose of the precursor by itself leaves a C atom a nm² in broken ligands, in K", "methods_and_checks": ["Our own mean-field simulations of thermal ALD on one face of the film, every 25 °C from 50 to 650 °C, with rate constants from plane-wave DFT: rev-vdW-DF2's structures and vibrations, and each functional's single points. Doses are 10 Pa of the precursor for 2 s and 100 Pa of each co-reactant for 10 s. optB88-vdW is close kin to rev-vdW-DF2, and RPBE has no dispersion, which can give a molecule a false barrier to landing. The model has only the film's own surface and buries free carbon only where a quantity says so, so it can miss the decomposition that ends a real window. It assumes that by-products never return, so that an uphill cycle can run, that a dose of Si or B limits itself, and that just one layer of a compound film can react in a cycle, and mixes freely. It also assumes that H and a co-reactant's own species don't crowd the precursor's, though in DFT's layers they do. Many windows rest on that, so a note gives rev-vdW-DF2's value with shared crowding where it differs. Each cycle has its own list of steps, whose choice can change a carbon-bearing precursor's growth hundreds of times, and decide whether there is any. A full layer can jam, since a step's products need their whole size in it, which can give a false lack of growth. Growth can be very sensitive to those sizes: making one residue 7% smaller cut one cycle's a hundredfold, and giving fragments that differ only in H their own sizes, in place of one, moved some onsets by over 200 K, in several functionals alike. Growth counts as the film's where it's near its composition, the precursor doesn't go on depositing with its residues, and no one foreign solid stays favoured, with over one atom a nm² of its foreign elements on the face, through all the doses (in unlimited growth, the precursor's) of the last cycle, or of most of the last ones where they swing. One usually is after some dose, so a real film may be impure. Growth doesn't count as self-limited where a longer dose of the precursor, or of a co-reactant with Al or Zn, was found to raise the deposit steeply, to several layers. All four functionals put every checked deposition from a halide, a carbonyl or RuO4 too far uphill, by about half of its enthalpy's mean size, so a lack of growth, or etching, may be false even where they agree. This model missed our pass mark against published processes (70% of each outcome right, and temperatures within 50 K, better than guessing their median and 75% in order). So did an earlier version, whose cases guided its changes. It ran at its own doses, on flat faces, and is fitted to no case, but wasn't built blind to any. Growth counted, self-limited or not, at any temperature that the paper tried, unless one foreign solid stayed favoured. The figures are rev-vdW-DF2's. Its new cases are too few for a pass. Of 6 processes that grew the metal, it grew it in 3, but all of those are just old cases with one more dose. In 6 that grew an oxide or a nitride, it grew no metal, but nothing else either. For 7 precursors, its temperatures of decomposition were a mean 219 K from the published ones (42% of the absolute temperature; +162 K with its sign), or 120 K (23%; +40 K) if their carbon can become graphite, against 85 K for guessing their median. Many of the published ones are only upper bounds, and one is disputed. On the old cases, which are no test of the changes, it grew the metal in 19 of the 24 that did (RPBE in 4, and rev-vdW-DF2 in 2 if every adsorbate crowds every other), and wrongly in 3 of the 11 that didn't. It was off by 78 K (16%; +58 K) in 18 lowest reported temperatures of growth, against 47 K for guessing, and by 267 K (50%; +255 K) in 8 of decomposition, or 126 K (24%; +37 K) with graphite, against 86 K. Temperatures outside 50 to 650 °C count as those ends, and without graphite 9 of the 15 precursors didn't decompose below 650 °C. Most of the processes that grew the metal burn the ligands of Ru, Rh or Ir, and none confirms the model's growth from a chloride, or of a silicide or an aluminide. The model also missed our pass mark on published processes for Co, Cu, Ni, Pt, W and four nitrides, with no silicide or aluminide among them. They were listed beforehand, but the model was then changed after runs on closely related cycles, and a few weren't calculated. In rev-vdW-DF2 it grew the metal in 13 of 15 that did (7 if every adsorbate crowds every other, and 4 in RPBE), though two of those were only a Cu precursor's own decomposition. The count stayed at 13 until more of nitrogen's steps were added, which made it 14, but that came after these results had been seen, so the gain is no test. It grew the metal in just 2 of 12 more that had been set aside as poorer tests. It grew a conducting nitride in 2 of 10 that did, and only from 450 °C. Of 28 that gave an oxide, another nitride or nothing, it wrongly grew the conductor in 11 (4 with that crowding), and nothing in 14. With O₂ or O₃ as the only co-reactant, all 12 processes of Co, Cu, Ni and W really gave oxides, but it gave the metal in 7. It was off by a mean 122 K (23% of the absolute temperature; +89 K with its sign) in 11 lowest reported temperatures of growth, most of all on the nitrides, against 79 K for guessing their median. In 11 temperatures of decomposition, many only bounds and none on Cu or Ni, it was off by 264 K (51%; +264 K), or 135 K (26%; +84 K) with graphite, against 66 K. Those figures count as 650 °C the 2 that didn't grow below that, and the 7 that didn't decompose (1 with graphite)."], "members": [{"member": "Nb(CH3)3Cl2", "note": "None up to 923 K in RPBE. Perhaps lower in rev-vdW-DF2, r²SCAN+rVV10 and optB88-vdW. With shared crowding, 398 K. Any metal from the precursor by itself grows at this compound face's rates, though it would soon cover the face, so such growth may be false. The precursor's carbon has no sink in the model's main runs, so any that stays shuts the face, and limits the growth by assumption. A lack of deposition by the precursor alone, or a window's upper end, is therefore no sign that it's stable. In the other limit, if its carbon can also become graphite with no barrier, which may be too easy, the precursor alone first goes on depositing at 300 °C in rev-vdW-DF2. Only bare C atoms and chains become graphite, so any other fragments can jam the face, and delay that by over 100 K. Near or below the simulated amounts of Cl*, DFT's layers rebuild the face or react, so their saturation is unsure, and a real face may go on reacting.", "rev-vdW-DF2": 323.0, "r²SCAN+rVV10": 323.0, "optB88-vdW": 323.0}, {"member": "Nb(CH3O)5", "note": "None up to 923 K in RPBE. With shared crowding, 473 K. The precursor's carbon has no sink in the model's main runs, so any that stays shuts the face, and limits the growth by assumption. A lack of deposition by the precursor alone, or a window's upper end, is therefore no sign that it's stable. In the other limit, if its carbon can also become graphite with no barrier, which may be too easy, the precursor alone still stops up to 650 °C in rev-vdW-DF2. Other residues, or fragments that don't reach bare C, can still shut the face, so that is no sign of stability either. Near or below the simulated amounts of O*, DFT's layers rebuild the face or react, so their saturation is unsure, and a real face may go on reacting.", "rev-vdW-DF2": 348.0, "r²SCAN+rVV10": 423.0, "optB88-vdW": 348.0}, {"member": "Nb(N(CH3)2)5", "note": "None up to 923 K in RPBE. Perhaps lower in rev-vdW-DF2, r²SCAN+rVV10 and optB88-vdW. Any metal from the precursor by itself grows at this compound face's rates, though it would soon cover the face, so such growth may be false. The precursor's carbon has no sink in the model's main runs, so any that stays shuts the face, and limits the growth by assumption. A lack of deposition by the precursor alone, or a window's upper end, is therefore no sign that it's stable. In the other limit, if its carbon can also become graphite with no barrier, which may be too easy, the precursor alone first goes on depositing at 475 °C in rev-vdW-DF2. Only bare C atoms and chains become graphite, so any other fragments can jam the face, and delay that by over 100 K. Near or below the simulated amounts of NH* and N*, DFT's layers rebuild the face or react, so their saturation is unsure, and a real face may go on reacting.", "rev-vdW-DF2": 323.0, "r²SCAN+rVV10": 323.0, "optB88-vdW": 323.0}, {"member": "NbCp(CO)4", "note": "None up to 923 K in RPBE. With shared crowding, 573 K. The precursor's carbon has no sink in the model's main runs, so any that stays shuts the face, and limits the growth by assumption. A lack of deposition by the precursor alone, or a window's upper end, is therefore no sign that it's stable. In the other limit, if its carbon can also become graphite with no barrier, which may be too easy, the precursor alone first goes on depositing at 650 °C in rev-vdW-DF2. Only bare C atoms and chains become graphite, so any other fragments can jam the face, and delay that by over 100 K. Near or below the simulated amounts of Nb(Cp)*, DFT's layers rebuild the face or react, so their saturation is unsure, and a real face may go on reacting.", "rev-vdW-DF2": 498.0, "r²SCAN+rVV10": 548.0, "optB88-vdW": 548.0}, {"member": "NbH3Cp2", "note": "None up to 923 K in RPBE. Perhaps lower in rev-vdW-DF2, r²SCAN+rVV10 and optB88-vdW. With shared crowding, 473 K. The precursor's carbon has no sink in the model's main runs, so any that stays shuts the face, and limits the growth by assumption. A lack of deposition by the precursor alone, or a window's upper end, is therefore no sign that it's stable. In the other limit, if its carbon can also become graphite with no barrier, which may be too easy, the precursor alone first goes on depositing at 625 °C in rev-vdW-DF2. Only bare C atoms and chains become graphite, so any other fragments can jam the face, and delay that by over 100 K. Near or below the simulated amounts of Nb(Cp)*, DFT's layers rebuild the face or react, so their saturation is unsure, and a real face may go on reacting.", "rev-vdW-DF2": 323.0, "r²SCAN+rVV10": 323.0, "optB88-vdW": 323.0}], "agreement": {"all methods": {"on_each_member's_sign": {"agree": 5, "disagree": 0}, "on_each_pair's_order": {"agree": 4, "disagree": 0, "too_close_to_tell": 6}}, "r²SCAN+rVV10 against rev-vdW-DF2": {"on_each_member's_sign": {"agree": 5, "disagree": 0}, "on_each_pair's_order": {"agree": 4, "disagree": 0, "too_close_to_tell": 6}, "mean_absolute_difference_as_percent_of_the_mean_size": 6.9, "mean_absolute_difference_in_changes_between_members_as_percent_of_their_mean_size": 53.3}, "optB88-vdW against rev-vdW-DF2": {"on_each_member's_sign": {"agree": 5, "disagree": 0}, "on_each_pair's_order": {"agree": 4, "disagree": 0, "too_close_to_tell": 6}, "mean_difference": 10.0, "mean_absolute_difference_as_percent_of_the_mean_size": 2.8, "mean_absolute_difference_in_changes_between_members_as_percent_of_their_mean_size": 26.7}}}, {"quantity": "the lowest temperature at which the precursor by itself goes on depositing if its carbon can also become graphite with no barrier, in K", "methods_and_checks": ["Our own mean-field simulations of thermal ALD on one face of the film, every 25 °C from 50 to 650 °C, with rate constants from plane-wave DFT: rev-vdW-DF2's structures and vibrations, and each functional's single points. Doses are 10 Pa of the precursor for 2 s and 100 Pa of each co-reactant for 10 s. optB88-vdW is close kin to rev-vdW-DF2, and RPBE has no dispersion, which can give a molecule a false barrier to landing. The model has only the film's own surface and buries free carbon only where a quantity says so, so it can miss the decomposition that ends a real window. It assumes that by-products never return, so that an uphill cycle can run, that a dose of Si or B limits itself, and that just one layer of a compound film can react in a cycle, and mixes freely. It also assumes that H and a co-reactant's own species don't crowd the precursor's, though in DFT's layers they do. Many windows rest on that, so a note gives rev-vdW-DF2's value with shared crowding where it differs. Each cycle has its own list of steps, whose choice can change a carbon-bearing precursor's growth hundreds of times, and decide whether there is any. A full layer can jam, since a step's products need their whole size in it, which can give a false lack of growth. Growth can be very sensitive to those sizes: making one residue 7% smaller cut one cycle's a hundredfold, and giving fragments that differ only in H their own sizes, in place of one, moved some onsets by over 200 K, in several functionals alike. Growth counts as the film's where it's near its composition, the precursor doesn't go on depositing with its residues, and no one foreign solid stays favoured, with over one atom a nm² of its foreign elements on the face, through all the doses (in unlimited growth, the precursor's) of the last cycle, or of most of the last ones where they swing. One usually is after some dose, so a real film may be impure. Growth doesn't count as self-limited where a longer dose of the precursor, or of a co-reactant with Al or Zn, was found to raise the deposit steeply, to several layers. All four functionals put every checked deposition from a halide, a carbonyl or RuO4 too far uphill, by about half of its enthalpy's mean size, so a lack of growth, or etching, may be false even where they agree. This model missed our pass mark against published processes (70% of each outcome right, and temperatures within 50 K, better than guessing their median and 75% in order). So did an earlier version, whose cases guided its changes. It ran at its own doses, on flat faces, and is fitted to no case, but wasn't built blind to any. Growth counted, self-limited or not, at any temperature that the paper tried, unless one foreign solid stayed favoured. The figures are rev-vdW-DF2's. Its new cases are too few for a pass. Of 6 processes that grew the metal, it grew it in 3, but all of those are just old cases with one more dose. In 6 that grew an oxide or a nitride, it grew no metal, but nothing else either. For 7 precursors, its temperatures of decomposition were a mean 219 K from the published ones (42% of the absolute temperature; +162 K with its sign), or 120 K (23%; +40 K) if their carbon can become graphite, against 85 K for guessing their median. Many of the published ones are only upper bounds, and one is disputed. On the old cases, which are no test of the changes, it grew the metal in 19 of the 24 that did (RPBE in 4, and rev-vdW-DF2 in 2 if every adsorbate crowds every other), and wrongly in 3 of the 11 that didn't. It was off by 78 K (16%; +58 K) in 18 lowest reported temperatures of growth, against 47 K for guessing, and by 267 K (50%; +255 K) in 8 of decomposition, or 126 K (24%; +37 K) with graphite, against 86 K. Temperatures outside 50 to 650 °C count as those ends, and without graphite 9 of the 15 precursors didn't decompose below 650 °C. Most of the processes that grew the metal burn the ligands of Ru, Rh or Ir, and none confirms the model's growth from a chloride, or of a silicide or an aluminide. The model also missed our pass mark on published processes for Co, Cu, Ni, Pt, W and four nitrides, with no silicide or aluminide among them. They were listed beforehand, but the model was then changed after runs on closely related cycles, and a few weren't calculated. In rev-vdW-DF2 it grew the metal in 13 of 15 that did (7 if every adsorbate crowds every other, and 4 in RPBE), though two of those were only a Cu precursor's own decomposition. The count stayed at 13 until more of nitrogen's steps were added, which made it 14, but that came after these results had been seen, so the gain is no test. It grew the metal in just 2 of 12 more that had been set aside as poorer tests. It grew a conducting nitride in 2 of 10 that did, and only from 450 °C. Of 28 that gave an oxide, another nitride or nothing, it wrongly grew the conductor in 11 (4 with that crowding), and nothing in 14. With O₂ or O₃ as the only co-reactant, all 12 processes of Co, Cu, Ni and W really gave oxides, but it gave the metal in 7. It was off by a mean 122 K (23% of the absolute temperature; +89 K with its sign) in 11 lowest reported temperatures of growth, most of all on the nitrides, against 79 K for guessing their median. In 11 temperatures of decomposition, many only bounds and none on Cu or Ni, it was off by 264 K (51%; +264 K), or 135 K (26%; +84 K) with graphite, against 66 K. Those figures count as 650 °C the 2 that didn't grow below that, and the 7 that didn't decompose (1 with graphite)."], "members": [{"member": "Nb(CH3)3Cl2", "note": "No temperature can be given in RPBE. Any metal from the precursor by itself grows at this compound face's rates, though it would soon cover the face, so such growth may be false. The precursor's carbon has no sink in the model's main runs, so any that stays shuts the face, and limits the growth by assumption. A lack of deposition by the precursor alone, or a window's upper end, is therefore no sign that it's stable. In the other limit, if its carbon can also become graphite with no barrier, which may be too easy, the precursor alone first goes on depositing at 300 °C in rev-vdW-DF2. Only bare C atoms and chains become graphite, so any other fragments can jam the face, and delay that by over 100 K. Near or below the simulated amounts of Cl*, DFT's layers rebuild the face or react, so their saturation is unsure, and a real face may go on reacting.", "rev-vdW-DF2": 573.0, "r²SCAN+rVV10": 648.0, "optB88-vdW": 598.0}, {"member": "Nb(CH3O)5", "note": "No temperature can be given in rev-vdW-DF2, r²SCAN+rVV10, optB88-vdW and RPBE. The precursor's carbon has no sink in the model's main runs, so any that stays shuts the face, and limits the growth by assumption. A lack of deposition by the precursor alone, or a window's upper end, is therefore no sign that it's stable. In the other limit, if its carbon can also become graphite with no barrier, which may be too easy, the precursor alone still stops up to 650 °C in rev-vdW-DF2. Other residues, or fragments that don't reach bare C, can still shut the face, so that is no sign of stability either. Near or below the simulated amounts of O*, DFT's layers rebuild the face or react, so their saturation is unsure, and a real face may go on reacting."}, {"member": "Nb(N(CH3)2)5", "note": "No temperature can be given in RPBE. Any metal from the precursor by itself grows at this compound face's rates, though it would soon cover the face, so such growth may be false. The precursor's carbon has no sink in the model's main runs, so any that stays shuts the face, and limits the growth by assumption. A lack of deposition by the precursor alone, or a window's upper end, is therefore no sign that it's stable. In the other limit, if its carbon can also become graphite with no barrier, which may be too easy, the precursor alone first goes on depositing at 475 °C in rev-vdW-DF2. Only bare C atoms and chains become graphite, so any other fragments can jam the face, and delay that by over 100 K. Near or below the simulated amounts of NH* and N*, DFT's layers rebuild the face or react, so their saturation is unsure, and a real face may go on reacting.", "rev-vdW-DF2": 748.0, "r²SCAN+rVV10": 673.0, "optB88-vdW": 673.0}, {"member": "NbCp(CO)4", "note": "No temperature can be given in r²SCAN+rVV10 and RPBE. The precursor's carbon has no sink in the model's main runs, so any that stays shuts the face, and limits the growth by assumption. A lack of deposition by the precursor alone, or a window's upper end, is therefore no sign that it's stable. In the other limit, if its carbon can also become graphite with no barrier, which may be too easy, the precursor alone first goes on depositing at 650 °C in rev-vdW-DF2. Only bare C atoms and chains become graphite, so any other fragments can jam the face, and delay that by over 100 K. Near or below the simulated amounts of Nb(Cp)*, DFT's layers rebuild the face or react, so their saturation is unsure, and a real face may go on reacting.", "rev-vdW-DF2": 923.0, "optB88-vdW": 898.0}, {"member": "NbH3Cp2", "note": "No temperature can be given in r²SCAN+rVV10 and RPBE. The precursor's carbon has no sink in the model's main runs, so any that stays shuts the face, and limits the growth by assumption. A lack of deposition by the precursor alone, or a window's upper end, is therefore no sign that it's stable. In the other limit, if its carbon can also become graphite with no barrier, which may be too easy, the precursor alone first goes on depositing at 625 °C in rev-vdW-DF2. Only bare C atoms and chains become graphite, so any other fragments can jam the face, and delay that by over 100 K. Near or below the simulated amounts of Nb(Cp)*, DFT's layers rebuild the face or react, so their saturation is unsure, and a real face may go on reacting.", "rev-vdW-DF2": 898.0, "optB88-vdW": 898.0}], "agreement": {"all methods": {"on_each_member's_sign": {"agree": 4, "disagree": 0}, "on_each_pair's_order": {"agree": 4, "disagree": 0, "too_close_to_tell": 2}}, "optB88-vdW against rev-vdW-DF2": {"on_each_member's_sign": {"agree": 4, "disagree": 0}, "on_each_pair's_order": {"agree": 5, "disagree": 0, "too_close_to_tell": 1}, "mean_difference": -18.8, "mean_absolute_difference_as_percent_of_the_mean_size": 4.0, "mean_absolute_difference_in_changes_between_members_as_percent_of_their_mean_size": 27.1}, "r²SCAN+rVV10 against rev-vdW-DF2": {"on_each_member's_sign": {"agree": 2, "disagree": 0}, "on_each_pair's_order": {"agree": 0, "disagree": 0, "too_close_to_tell": 1}, "mean_difference": 0.0, "mean_absolute_difference_as_percent_of_the_mean_size": 11.4, "mean_absolute_difference_in_changes_between_members_as_percent_of_their_mean_size": 85.7}}}, {"quantity": "the width of the film's window of self-limited growth up to 400 °C, in K (25 for each temperature in it)", "methods_and_checks": ["Our own mean-field simulations of thermal ALD on one face of the film, every 25 °C from 50 to 650 °C, with rate constants from plane-wave DFT: rev-vdW-DF2's structures and vibrations, and each functional's single points. Doses are 10 Pa of the precursor for 2 s and 100 Pa of each co-reactant for 10 s. optB88-vdW is close kin to rev-vdW-DF2, and RPBE has no dispersion, which can give a molecule a false barrier to landing. The model has only the film's own surface and buries free carbon only where a quantity says so, so it can miss the decomposition that ends a real window. It assumes that by-products never return, so that an uphill cycle can run, that a dose of Si or B limits itself, and that just one layer of a compound film can react in a cycle, and mixes freely. It also assumes that H and a co-reactant's own species don't crowd the precursor's, though in DFT's layers they do. Many windows rest on that, so a note gives rev-vdW-DF2's value with shared crowding where it differs. Each cycle has its own list of steps, whose choice can change a carbon-bearing precursor's growth hundreds of times, and decide whether there is any. A full layer can jam, since a step's products need their whole size in it, which can give a false lack of growth. Growth can be very sensitive to those sizes: making one residue 7% smaller cut one cycle's a hundredfold, and giving fragments that differ only in H their own sizes, in place of one, moved some onsets by over 200 K, in several functionals alike. Growth counts as the film's where it's near its composition, the precursor doesn't go on depositing with its residues, and no one foreign solid stays favoured, with over one atom a nm² of its foreign elements on the face, through all the doses (in unlimited growth, the precursor's) of the last cycle, or of most of the last ones where they swing. One usually is after some dose, so a real film may be impure. Growth doesn't count as self-limited where a longer dose of the precursor, or of a co-reactant with Al or Zn, was found to raise the deposit steeply, to several layers. All four functionals put every checked deposition from a halide, a carbonyl or RuO4 too far uphill, by about half of its enthalpy's mean size, so a lack of growth, or etching, may be false even where they agree. This model missed our pass mark against published processes (70% of each outcome right, and temperatures within 50 K, better than guessing their median and 75% in order). So did an earlier version, whose cases guided its changes. It ran at its own doses, on flat faces, and is fitted to no case, but wasn't built blind to any. Growth counted, self-limited or not, at any temperature that the paper tried, unless one foreign solid stayed favoured. The figures are rev-vdW-DF2's. Its new cases are too few for a pass. Of 6 processes that grew the metal, it grew it in 3, but all of those are just old cases with one more dose. In 6 that grew an oxide or a nitride, it grew no metal, but nothing else either. For 7 precursors, its temperatures of decomposition were a mean 219 K from the published ones (42% of the absolute temperature; +162 K with its sign), or 120 K (23%; +40 K) if their carbon can become graphite, against 85 K for guessing their median. Many of the published ones are only upper bounds, and one is disputed. On the old cases, which are no test of the changes, it grew the metal in 19 of the 24 that did (RPBE in 4, and rev-vdW-DF2 in 2 if every adsorbate crowds every other), and wrongly in 3 of the 11 that didn't. It was off by 78 K (16%; +58 K) in 18 lowest reported temperatures of growth, against 47 K for guessing, and by 267 K (50%; +255 K) in 8 of decomposition, or 126 K (24%; +37 K) with graphite, against 86 K. Temperatures outside 50 to 650 °C count as those ends, and without graphite 9 of the 15 precursors didn't decompose below 650 °C. Most of the processes that grew the metal burn the ligands of Ru, Rh or Ir, and none confirms the model's growth from a chloride, or of a silicide or an aluminide. The model also missed our pass mark on published processes for Co, Cu, Ni, Pt, W and four nitrides, with no silicide or aluminide among them. They were listed beforehand, but the model was then changed after runs on closely related cycles, and a few weren't calculated. In rev-vdW-DF2 it grew the metal in 13 of 15 that did (7 if every adsorbate crowds every other, and 4 in RPBE), though two of those were only a Cu precursor's own decomposition. The count stayed at 13 until more of nitrogen's steps were added, which made it 14, but that came after these results had been seen, so the gain is no test. It grew the metal in just 2 of 12 more that had been set aside as poorer tests. It grew a conducting nitride in 2 of 10 that did, and only from 450 °C. Of 28 that gave an oxide, another nitride or nothing, it wrongly grew the conductor in 11 (4 with that crowding), and nothing in 14. With O₂ or O₃ as the only co-reactant, all 12 processes of Co, Cu, Ni and W really gave oxides, but it gave the metal in 7. It was off by a mean 122 K (23% of the absolute temperature; +89 K with its sign) in 11 lowest reported temperatures of growth, most of all on the nitrides, against 79 K for guessing their median. In 11 temperatures of decomposition, many only bounds and none on Cu or Ni, it was off by 264 K (51%; +264 K), or 135 K (26%; +84 K) with graphite, against 66 K. Those figures count as 650 °C the 2 that didn't grow below that, and the 7 that didn't decompose (1 with graphite)."], "members": [{"member": "Nb(CH3)3Cl2", "note": "Any metal from the precursor by itself grows at this compound face's rates, though it would soon cover the face, so such growth may be false. The precursor's carbon has no sink in the model's main runs, so any that stays shuts the face, and limits the growth by assumption. A lack of deposition by the precursor alone, or a window's upper end, is therefore no sign that it's stable. In the other limit, if its carbon can also become graphite with no barrier, which may be too easy, the precursor alone first goes on depositing at 300 °C in rev-vdW-DF2. Only bare C atoms and chains become graphite, so any other fragments can jam the face, and delay that by over 100 K. Up to 400 °C the film is etched as NbCl5 in only some functionals (375 °C in optB88-vdW), so that may be their error. Up to 400 °C the film is etched as NbCl4 in only some functionals (400 °C in optB88-vdW), so that may be their error. Near or below the simulated amounts of Cl*, DFT's layers rebuild the face or react, so their saturation is unsure, and a real face may go on reacting.", "rev-vdW-DF2": 0.0, "RPBE": 0.0}, {"member": "Nb(CH3O)5", "note": "The precursor's carbon has no sink in the model's main runs, so any that stays shuts the face, and limits the growth by assumption. A lack of deposition by the precursor alone, or a window's upper end, is therefore no sign that it's stable. In the other limit, if its carbon can also become graphite with no barrier, which may be too easy, the precursor alone still stops up to 650 °C in rev-vdW-DF2. Other residues, or fragments that don't reach bare C, can still shut the face, so that is no sign of stability either. Near or below the simulated amounts of Cl* and O*, DFT's layers rebuild the face or react, so their saturation is unsure, and a real face may go on reacting.", "rev-vdW-DF2": 0.0, "r²SCAN+rVV10": 0.0, "optB88-vdW": 0.0, "RPBE": 0.0}, {"member": "Nb(N(CH3)2)5", "note": "Any metal from the precursor by itself grows at this compound face's rates, though it would soon cover the face, so such growth may be false. The precursor's carbon has no sink in the model's main runs, so any that stays shuts the face, and limits the growth by assumption. A lack of deposition by the precursor alone, or a window's upper end, is therefore no sign that it's stable. In the other limit, if its carbon can also become graphite with no barrier, which may be too easy, the precursor alone first goes on depositing at 475 °C in rev-vdW-DF2. Only bare C atoms and chains become graphite, so any other fragments can jam the face, and delay that by over 100 K. Near or below the simulated amounts of Cl*, NH*, N* and Si*, DFT's layers rebuild the face or react, so their saturation is unsure, and a real face may go on reacting.", "rev-vdW-DF2": 0.0, "r²SCAN+rVV10": 0.0, "optB88-vdW": 0.0, "RPBE": 0.0}, {"member": "NbBr5", "note": "NbBr4 leaves as fast as its vapour pressure in the model allows at 50 °C in rev-vdW-DF2; 50 °C in r²SCAN+rVV10; 100 °C in optB88-vdW. That rate is an upper bound, and the pressure can be several powers of ten off, so any etching, onset or end of growth there is unsure. Near or below the simulated amounts of Br* and Cl*, DFT's layers rebuild the face or react, so their saturation is unsure, and a real face may go on reacting.", "rev-vdW-DF2": 0.0, "r²SCAN+rVV10": 0.0, "optB88-vdW": 0.0, "RPBE": 0.0}, {"member": "NbCl5", "note": "NbCl4 leaves as fast as its vapour pressure in the model allows at 75 °C in rev-vdW-DF2; 50 °C in r²SCAN+rVV10; 100 to 150 °C in optB88-vdW. That rate is an upper bound, and the pressure can be several powers of ten off, so any etching, onset or end of growth there is unsure. In rev-vdW-DF2 at 200 to 400 °C a dose converts or removes nearly all of the main solid in the one layer within reach, so with a deeper reach it might go on. Near or below the simulated amounts of Cl* and SiCl*, DFT's layers rebuild the face or react, so their saturation is unsure, and a real face may go on reacting.", "rev-vdW-DF2": 0.0, "r²SCAN+rVV10": 0.0, "optB88-vdW": 0.0}, {"member": "NbCp(CO)4", "note": "The precursor's carbon has no sink in the model's main runs, so any that stays shuts the face, and limits the growth by assumption. A lack of deposition by the precursor alone, or a window's upper end, is therefore no sign that it's stable. In the other limit, if its carbon can also become graphite with no barrier, which may be too easy, the precursor alone first goes on depositing at 650 °C in rev-vdW-DF2. Only bare C atoms and chains become graphite, so any other fragments can jam the face, and delay that by over 100 K. Near or below the simulated amounts of Nb(Cp)*, Cl* and Si*, DFT's layers rebuild the face or react, so their saturation is unsure, and a real face may go on reacting.", "rev-vdW-DF2": 0.0, "r²SCAN+rVV10": 0.0, "optB88-vdW": 0.0, "RPBE": 0.0}, {"member": "NbF5", "note": "With shared crowding, 0 K. At 150 and 200 to 225 °C in r²SCAN+rVV10; 150 to 200 °C in optB88-vdW the cycles don't settle, but swing, and their mean is given. Such swings need the model's uniform layer, and may not be real. In rev-vdW-DF2 at 225 to 400 °C a dose converts or removes nearly all of the main solid in the one layer within reach, so with a deeper reach it might go on. Near or below the simulated amounts of Cl* and F*, DFT's layers rebuild the face or react, so their saturation is unsure, and a real face may go on reacting.", "rev-vdW-DF2": 200.0, "RPBE": 0.0}, {"member": "NbH3Cp2", "note": "The precursor's carbon has no sink in the model's main runs, so any that stays shuts the face, and limits the growth by assumption. A lack of deposition by the precursor alone, or a window's upper end, is therefore no sign that it's stable. In the other limit, if its carbon can also become graphite with no barrier, which may be too easy, the precursor alone first goes on depositing at 625 °C in rev-vdW-DF2. Only bare C atoms and chains become graphite, so any other fragments can jam the face, and delay that by over 100 K. Near or below the simulated amounts of Nb(Cp)*, Cl* and Si*, DFT's layers rebuild the face or react, so their saturation is unsure, and a real face may go on reacting.", "rev-vdW-DF2": 0.0, "r²SCAN+rVV10": 0.0, "optB88-vdW": 0.0, "RPBE": 0.0}, {"member": "NbI5", "note": "NbI4 leaves as fast as its vapour pressure in the model allows at 75 °C in rev-vdW-DF2; 75 °C in r²SCAN+rVV10; 125 to 200 °C in optB88-vdW. That rate is an upper bound, and the pressure can be several powers of ten off, so any etching, onset or end of growth there is unsure. In rev-vdW-DF2 NbI5's dose is over 10,000 times its vapour pressure at 50 to 75 °C, so it would probably just condense there. The model doesn't let it, so any growth there may be false. In rev-vdW-DF2 at 200 to 400 °C a dose converts or removes nearly all of the main solid in the one layer within reach, so with a deeper reach it might go on. Near or below the simulated amounts of Cl* and I*, DFT's layers rebuild the face or react, so their saturation is unsure, and a real face may go on reacting.", "rev-vdW-DF2": 0.0, "r²SCAN+rVV10": 0.0, "optB88-vdW": 0.0, "RPBE": 0.0}]}]}